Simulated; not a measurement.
{"material": "Cu2TiTe3", "space_group": "C2/m (12)", "method": "Plane-wave PAW DFT, on a perfect, fully ordered crystal, which may really be disordered, or stable only at another pressure or temperature. The main method, r²SCAN, relaxed it at 0 K within its space group, and searched its primitive cell for a lower electronic or magnetic state.", "no_result": "In r²SCAN it has a gap, of 0.026 eV on its k-mesh, and no Fermi surface was found, so no Hall coefficient was calculated.", "structure_in_r²SCAN": {"conventional_cell": {"lengths_A": [19.994, 4.0007, 7.1781], "angles_deg": [90.0, 97.67, 90.0]}, "primitive_vectors_A": [[9.997, -2.0003, 0.0], [9.997, 2.0003, 0.0], [-0.9586, 0.0, 7.1138]], "fractional_sites": [["Cu", 0.0457, 0.0457, 0.1522], ["Cu", 0.9543, 0.9543, 0.8478], ["Cu", 0.2851, 0.2851, 0.5751], ["Cu", 0.7149, 0.7149, 0.4249], ["Ti", 0.3537, 0.3537, 0.9397], ["Ti", 0.6463, 0.6463, 0.0603], ["Te", 0.0857, 0.0857, 0.8316], ["Te", 0.9143, 0.9143, 0.1684], ["Te", 0.2482, 0.2482, 0.2119], ["Te", 0.7518, 0.7518, 0.7881], ["Te", 0.4157, 0.4157, 0.637], ["Te", 0.5843, 0.5843, 0.363]]}, "run_times": ["r²SCAN relaxation of the crystal, with a search for lower electronic states, in the DFT code (12 atoms): 940 s on 32 vCPUs (AMD EPYC).", "r²SCAN Fermi sheets at 0 K, with their orbits in a magnetic field, in the DFT code (12 atoms): 104 s on 16 vCPUs (Intel Xeon)."]}